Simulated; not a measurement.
{"film": "amorphous In–Zn oxide (In:Zn = 5:1)", "defect": "an oxygen vacancy", "series": "Oxygen vacancies in amorphous In–Zn oxide (In:Zn = 5:1), from site to site", "method": "Plane-wave PAW DFT in our DFT code, at the one k-point (¼, ¼, ¼) and at the film's own fixed lattice. r²SCAN found the structures, with the middle of a smooth cutoff at 330 eV in the searches and then at 540 eV. HSE06, DD-PBE0 and HISS are single points at those structures, at 510 eV. DD-PBE0 has 1/ε∞ = 0.244 of exact exchange, by the film's calculated ε∞, and HISS is a double range-separated hybrid. An even number of electrons was relaxed without spin, and then tested for a lower magnetic state in r²SCAN, but in the hybrids only at saddles with a narrow gap. \"HSE06, relaxed\" is no single point, but has each structure converged again in HSE06. At each charge DFT relaxed starting structures about the site, and for a full shell that stayed there a learned potential proposed more. The lowest form at the site was taken, which needn't be the lowest in the cell. Where hops were searched, it then settled, step by step, into any lower minimum that it reaches with its electrons kept, either over less than 0.2 eV or, if that minimum is no hop away, by a way no higher than its lowest hop. Values are for the settled form unless they say otherwise. A vacancy lies at that O site of the perfect film which is left over when all O are matched to those by the least movement, so it can move while trapped electrons stay on some of the same metals. An ionised one often settles at another site, and its main level then includes that move. Annealing, which wasn't done, would let an ionised one find lower sites and the glass close up further about it, and so raise its levels. A hop moves an O or H by over 1.5 Å to another site, or changes what an H is bonded to. It keeps any trapped electrons at every minimum and saddle on its way, and in r²SCAN has a barrier back of at least 0.15 eV. Its barrier is r²SCAN's highest saddle over the start, with no zero-point energy or correction for images. Where it has several, those within 0.1 eV of that one were tested too, and some lower ones, as where its prefactor is large. Its rate adds the waiting time over any of them that lengthens the wait by a quarter or more in some method. An untested one may still be the slowest. A rate is along that one way, and counts no time in any minimum but the start. A hop's end may fall further. A single hop may be undone, so these aren't the activation energies of diffusion. Climbing-image nudged elastic bands (NEBs) ran towards the likeliest neighbouring minima. A saddle was sought at each hump, and any that converged was relaxed down both sides, until saddles, or NEBs with no hump, joined the two ends, or a few rounds had run. The lowest hops found are given, with each sort of end in turn. Rates are from harmonic transition-state theory with quantum modes and no thermal expansion, times Skodje and Truhlar's tunnelling factor for a parabolic barrier. A prefactor is one saddle's rate divided by exp(−barrier/kT), so it includes the zero-point energy, which the barrier leaves out. Every method's rate has r²SCAN's prefactor, in which any other mode within 15 cm⁻¹ of zero counts as 15. The modes are the whole cell's, at the lower cutoff. Structures and charges are r²SCAN's. In, Ga and Zn count as bonded to O within 2.65, 2.35 and 2.5 Å, and to H within 2.45, 2.2 and 2.25. A bond to O is broken or made if it passes that by 0.15 Å on both sides. Coordinates are in Å from the O, the vacant site, the H or the middle of two H.", "film's_making": "The film is modelled by 7 cubic, periodic and stoichiometric cells of 174 atoms, with no surface and no hydrogen of their own. A learned potential cooled each from a melt, at 30 K/ps from 1,900 to 700 K, at no pressure. Most compositions were cooled more slowly, but those like this one then tend to crystallise. 1 more of this film's cells was dropped for beginning to crystallise. r²SCAN relaxed the cells to zero pressure, though a cube keeps a shear stress of about 1 GPa, and aged them: it put a vacancy (neutral, and +2) or a proton at each O, or a hydride beside each metal atom, relaxed, undid that and relaxed again, and kept any form that was over 0.04 eV lower with no O–O or metal–metal bond. A wider search can still find lower ones. A sputtered or ALD film isn't made so, and its structure may differ.", "known_errors": "At 34 sites r²SCAN's search was repeated with twice the effort and another seed. Of their 50 lowest barriers, 37 stayed within 0.05 eV. The rest moved by a median of 24%, and three several-fold, mostly as the defect began in another form. At the full cutoff and with opposite finite differences, 12 hops' r²SCAN prefactors moved by 0.08 of a decade (root mean square; 20%), but the harmonic approximation itself wasn't tested. Converged again in cells eight times as large, in r²SCAN at the lower cutoff, 61 barriers moved by 0.10 eV (root mean square; 12% of their mean), and most where the defect rearranges the film widely. Nine more had saddles whose filled level lay over r²SCAN's conduction edge or within 0.3 eV of it, and at least four of those ionised. Even with their electrons kept at the defect, the nine fell by 25% on average (17% in HSE06 at those structures), and two by over 75%. At the same structures, 31 r²SCAN barriers differed in VASP by 0.05 eV (root mean square; 6%). Against the RPA at the same structures, 36 barriers of defects with H were on average 12% lower in r²SCAN, and 7 to 8% in HSE06 and DD-PBE0, while HISS's scattered by 12%. For 24 of bare vacancies, the root mean square difference was 5% in HSE06 and DD-PBE0, 10% in r²SCAN and 14% in HISS. ", "lab_check": "We found no measured barrier or rate that is known to be this defect's, so these values are unchecked. Models of films' anneals and transistors' drift that were built on like calculations have missed their tests against measurements.", "cell": {"atoms": "In60 Zn12 O102", "side_Å": 13.24, "film's_density_g/cm³": 6.63}, "site": "cell 5, site 153 (In3), an O that was chosen at random, apart from its cell's others", "charges": [{"charge": "+2", "start": {"vacant_O_site_in_the_perfect_film": {"its_metals_(and_how_many_O_each_has)": "In at 2.16 Å (6 O), In at 2.16 Å (6 O), In at 2.18 Å (6 O)", "Bader_charge_e": -1.27, "electron's_potential_energy_over_the_mean_at_O_eV": 0.52}}, "search": "12 relaxations at neighbouring places, 25 NEBs and 28 saddles", "hops": [{"hop": "the vacancy moves", "saddles_on_the_way": 1, "film's_change": {"furthest_move": "O by 2.18 Å", "move_over_0.5_Å": "7 O and 2 In", "bonds_broken": "6 In–O", "bonds_made": "4 In–O and 2 Zn–O"}, "saddle": {"its_unstable_mode_moves_most": "O", "moving_O's_metals": "In at 2.03 Å (5 O), In at 2.04 Å (6 O), In at 2.53 Å (6 O)", "atoms_within_3.5_Å_of_the_moving_O_xyz": "O 0.00 0.00 0.00; In -1.31 0.89 -1.27; In 1.53 0.32 1.31; O 1.68 -1.81 0.43; In 1.54 -1.22 -1.59; In -0.32 -2.46 0.96; O -0.47 -0.73 -2.53; O 0.53 -1.00 2.76; O 1.34 2.69 0.68; O -1.84 2.68 -0.24; O 2.00 0.65 -2.60; In 2.13 2.28 -1.24; O -1.42 -2.97 -0.82; O -2.19 0.51 2.61", "imaginary_wavenumber_cm⁻¹": 103}, "end": {"metals_about_the_emptied_site": "In3Zn"}, "end_over_the_start_eV": {"r²SCAN": 0.11, "HSE06": 0.0, "DD-PBE0": 0.0, "HISS": -0.02, "HSE06, relaxed": -0.01}, "barrier_eV": {"r²SCAN": 0.6, "HSE06": 0.7, "DD-PBE0": 0.7, "HISS": 0.89, "HSE06, relaxed": 0.7}, "barrier's_range_across_methods": {"eV": 0.29, "percent_of_their_mean": 41}, "repeats": [{"method": "Exact exchange with RPA correlation in our DFT code, on r²SCAN's orbitals, with a screening cutoff of 200 eV and at the same k-point and structures. The program warns of so coarse a mesh, but in one InGaZnO₄ cell a 2×2×2 one moved a level and two barriers by under 0.01 eV (about 1% of a barrier).", "barrier_eV": 0.7}], "zero-point_change_eV": -0.05, "rates": {"100 °C": {"prefactor_THz": 38.0, "log10_of_the_rate_per_second": {"r²SCAN": 5.5, "HSE06": 4.1, "DD-PBE0": 4.1, "HISS": 1.5, "HSE06, relaxed": 4.1}, "range_in_decades": 4.0}, "250 °C": {"prefactor_THz": 32.0, "log10_of_the_rate_per_second": {"r²SCAN": 7.7, "HSE06": 6.7, "DD-PBE0": 6.8, "HISS": 4.9, "HSE06, relaxed": 6.7}, "range_in_decades": 2.8}, "400 °C": {"prefactor_THz": 30.0, "log10_of_the_rate_per_second": {"r²SCAN": 9.0, "HSE06": 8.2, "DD-PBE0": 8.3, "HISS": 6.8, "HSE06, relaxed": 8.2}, "range_in_decades": 2.2}}}, {"hop": "the vacancy moves", "saddles_on_the_way": 3, "at_the_highest": "a rearrangement on the way", "film's_change": {"furthest_move": "O by 2.67 Å", "move_over_0.5_Å": "4 O, 4 In and 1 Zn", "bonds_broken": "6 In–O and 2 Zn–O", "bonds_made": "8 In–O and 1 Zn–O"}, "saddle": {"its_unstable_mode_moves_most": "O", "moving_O's_metals": "In at 2.15 Å (5 O), In at 2.15 Å (6 O), In at 2.17 Å (6 O)", "atoms_within_3.5_Å_of_the_moving_O_xyz": "O 0.00 0.00 0.00; In 0.87 -0.73 1.82; In -1.45 1.32 0.89; In 0.45 -0.39 -2.09; Zn -1.85 -1.84 -0.64; O -0.74 0.24 2.60; In 1.69 2.02 -0.72; O 0.12 1.77 -2.12; O 0.14 2.75 0.57; O -0.28 -2.33 -1.70; O 2.47 0.20 -1.58; O 0.64 -2.64 1.24; O -2.28 -2.37 1.20", "imaginary_wavenumber_cm⁻¹": 89}, "end": {"metals_about_the_emptied_site": "In3Zn"}, "end_over_the_start_eV": {"r²SCAN": 0.1, "HSE06": 0.07, "DD-PBE0": 0.07, "HISS": 0.08, "HSE06, relaxed": 0.05}, "barrier_eV": {"r²SCAN": 1.04, "HSE06": 1.06, "DD-PBE0": 1.06, "HISS": 1.14, "HSE06, relaxed": 1.06}, "barrier's_range_across_methods": {"eV": 0.1, "percent_of_their_mean": 9}, "zero-point_change_eV": 0.0, "other_saddles_that_slow_it": [{"over_r²SCAN's_highest_eV": {"r²SCAN": -0.02, "HSE06": 0.04, "DD-PBE0": 0.04, "HISS": 0.1}, "imaginary_wavenumber_cm⁻¹": 126, "zero-point_change_eV": -0.02, "prefactor_THz": {"100 °C": 17.0, "250 °C": 16.0, "400 °C": 16.0}}], "rates": {"100 °C": {"prefactor_THz": 8.5, "log10_of_the_rate_per_second": {"r²SCAN": -1.2, "HSE06": -1.9, "DD-PBE0": -1.8, "HISS": -3.5, "HSE06, relaxed": -1.9}, "range_in_decades": 2.2}, "250 °C": {"prefactor_THz": 8.7, "log10_of_the_rate_per_second": {"r²SCAN": 2.8, "HSE06": 2.3, "DD-PBE0": 2.4, "HISS": 1.2, "HSE06, relaxed": 2.3}, "range_in_decades": 1.5}, "400 °C": {"prefactor_THz": 8.7, "log10_of_the_rate_per_second": {"r²SCAN": 5.0, "HSE06": 4.7, "DD-PBE0": 4.7, "HISS": 3.8, "HSE06, relaxed": 4.6}, "range_in_decades": 1.2}}, "notes": ["Its rates count the other saddle given too, while the barrier and the prefactor beside them are those of r²SCAN's highest alone. A height over it is from single points at both saddles, as the search left them, with spin tested only at a narrow gap. Relaxed HSE06 takes HSE06's."]}, {"hop": "the vacancy moves", "saddles_on_the_way": 2, "film's_change": {"furthest_move": "O by 2.85 Å", "move_over_0.5_Å": "7 O", "bonds_broken": "8 In–O and 1 Zn–O", "bonds_made": "10 In–O and 2 Zn–O"}, "saddle": {"its_unstable_mode_moves_most": "O", "moving_O's_metals": "In at 2.02 Å (6 O), In at 2.06 Å (5 O), In at 2.19 Å (6 O)", "atoms_within_3.5_Å_of_the_moving_O_xyz": "O 0.00 0.00 0.00; In -1.32 1.13 -1.03; In 2.05 -0.13 0.16; In -1.27 -0.88 1.56; O -0.23 -2.57 0.76; O 1.57 -0.51 2.23; O -2.75 0.13 0.37; O 0.26 2.38 -1.74; O -0.72 -0.03 -3.07; In 0.69 -2.85 -1.18; O 2.53 -1.97 -0.74; O 2.89 1.67 0.54; In 1.09 1.02 -3.05; O -1.91 2.82 0.28; In 0.68 1.23 3.17; O -1.68 0.80 2.93", "imaginary_wavenumber_cm⁻¹": 67}, "end": {"metals_about_the_emptied_site": "In3"}, "end_over_the_start_eV": {"r²SCAN": 0.56, "HSE06": 0.48, "DD-PBE0": 0.49, "HISS": 0.49, "HSE06, relaxed": 0.47}, "barrier_eV": {"r²SCAN": 1.26, "HSE06": 1.2, "DD-PBE0": 1.21, "HISS": 1.29, "HSE06, relaxed": 1.2}, "barrier's_range_across_methods": {"eV": 0.09, "percent_of_their_mean": 7}, "zero-point_change_eV": -0.01, "rates": {"100 °C": {"prefactor_THz": 3.4, "log10_of_the_rate_per_second": {"r²SCAN": -4.4, "HSE06": -3.7, "DD-PBE0": -3.8, "HISS": -4.9, "HSE06, relaxed": -3.7}, "range_in_decades": 1.2}, "250 °C": {"prefactor_THz": 3.3, "log10_of_the_rate_per_second": {"r²SCAN": 0.4, "HSE06": 0.9, "DD-PBE0": 0.9, "HISS": 0.1, "HSE06, relaxed": 1.0}, "range_in_decades": 0.9}, "400 °C": {"prefactor_THz": 3.2, "log10_of_the_rate_per_second": {"r²SCAN": 3.1, "HSE06": 3.5, "DD-PBE0": 3.5, "HISS": 2.9, "HSE06, relaxed": 3.5}, "range_in_decades": 0.7}}}]}], "note_on_the_runs": "A run of rough relaxations has up to four, with the time of all and the steps of the longest.", "run_times": ["rough r²SCAN relaxations of a search, in our DFT code, 3 runs (173 atoms): 429 to 586 s each on 8 vCPUs (AMD EPYC).", "rough r²SCAN bands, with their saddles and descents, in our DFT code, 25 runs (173 atoms): 180 to 1,801 s each on 8 vCPUs (AMD EPYC, Intel Xeon).", "r²SCAN saddle search and single point, in our DFT code, 3 runs (173 atoms): 256 to 502 s each on 8 vCPUs (AMD EPYC).", "single points in HSE06, DD-PBE0, HISS, with the search for lower states, in our DFT code, 6 runs (173 atoms): 37 to 39 s each on one H200.", "HSE06 saddle search and single point, in our DFT code, 3 runs (173 atoms): 28 to 33 s each on one H200.", "r²SCAN relaxation and single point, in our DFT code, 3 runs (173 atoms): 212 to 260 s each on 8 vCPUs (AMD EPYC).", "HSE06 relaxation and single point, in our DFT code, 3 runs (173 atoms): 20 to 22 s each on one H200.", "the whole cell's rough r²SCAN force constants, by finite differences, in our DFT code, 4 runs (173 atoms): 179 to 186 s each on one H200.", "single point with r²SCAN, then the RPA, in our DFT code, 2 runs (173 atoms): 99 to 100 s each on one H200.", "the whole cell's rough r²SCAN force constants, by finite differences, in our DFT code (173 atoms): 199 s on one H100.", "single points in r²SCAN, HSE06, DD-PBE0, HISS, with the search for lower states, in our DFT code, 2 runs (173 atoms): 46 to 53 s each on one H100."]}